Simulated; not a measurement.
{"material": "Fm-3m GeTe(100) on I-42d AgAlS₂(101)", "family": "junctions of semiconductors and insulators", "design": {"substrate": "AgAlS2", "film": "GeTe Fm-3m", "fit": 1}, "method": "One abrupt interface between two stoichiometric slabs in vacuum, at 0 K, with the film strained to the substrate. Indices are on the axes of each space group's standard setting. Each crystal was relaxed beforehand in r²SCAN+rVV10 in VASP. The learned potential PET-MAD ranked its faces and endings, and with D3 chose the arrangement, and but for magnetic metals and some other magnets set the film's thinning and inner displacements and each slab's far face, which DFT holds as they are. r²SCAN+rVV10 in our DFT code (PAW, 480 eV, dipole correction) relaxed up to 6 Å on each side of the interface, and the same atoms of each slab alone, for up to three pairs of endings. The values are those of the pair with the highest work of separation less the cost of its two cuts, which is the potential's less what the bare slabs gain in DFT. Band edges are those of the unstrained bulk crystals in HSE06, plus any spin–orbit shift from r²SCAN in VASP, lined up by the atoms' potentials in each slab's middle, and followed to the interface along any field there.", "check_against_measurements": {"summary": "The valence offsets were compared with published measurements on 103 pairs, whatever face was measured, and the conduction offsets on 40, many of them derived from measured gaps. They were 0.91 and 0.93 eV off (root mean square). Half of the valence offsets were within 0.38 eV, but 19 missed by over 1 eV, and the worst by 3.9 eV. Sorted afterwards, those with a face that is said to be made neutral by a partly filled plane, or with a warning of a field, did no better than predicting no change, and those with a gap of over 6 eV were about 1.2 eV off. The work and the dipole are unchecked. About a fifth of the library was added after this comparison: most of its magnets, ordered alloys and semimetals, every crystal of over 24 atoms, and those with Pr, Nd or a noble gas.", "properties": {"valence offset": {"bar": "missed, with a mean error in a change of 0.92 eV, against a bar of 0.35 and 1.76 for predicting no change", "least_change_taken_as_resolved": "0.95 eV"}, "conduction offset": {"bar": "missed, with a mean error in a change of 0.70 eV, against a bar of 0.35 and 1.42 for predicting no change", "least_change_taken_as_resolved": "0.95 eV"}}}, "known_limit": "Our DFT code often warns that a k-mesh, which is shifted off Γ, lacks the crystal's symmetry. For 107 bulk crystals with that warning, the HSE06 gaps were within 0.1 eV of VASP's. Its effect on the slabs is untested.", "warnings": ["Spin–orbit coupling may close or invert GeTe's gap, which these edges don't allow for, so they may be out by a few tenths of an eV.", "Nothing tests how far the two crystals would react in time, or whether this interface could be grown. Other faces, endings or oxygen contents can give very different values."], "caution": "Some of these results are doubtful; see the notes after them.", "substrate": {"formula": "AgAlS2", "space_group": "I-42d", "lattice_lengths_A": [5.707, 5.707, 10.278], "face": "(101)", "cells_in_the_ending": 1, "outer_planes_before_relaxing": "Ag, S at 0.6 Å, Ag at 1.2 Å, S at 2.1 Å", "on_the_relaxed_bare_face": "each element's outermost atom lies at a depth of 0.0 Å for S, 0.4 Å for Ag and 2.0 Å for Al", "hse06_gap_eV": 3.19, "r2scan_rvv10_gap_without_spin_orbit_coupling_eV": 2.51, "spin_orbit_coupling_included": true, "bare_ionisation_energy_eV": 6.63, "bare_electron_affinity_eV": 3.44}, "film": {"formula": "GeTe", "space_group": "Fm-3m", "lattice_lengths_A": [5.945, 5.945, 5.945], "face": "(100)", "cells_in_the_ending": 1, "outer_planes_before_relaxing": "GeTe, GeTe at 3.0 Å", "on_the_relaxed_bare_face": "each element's outermost atom lies at a depth of 0.0 Å for Te and 0.3 Å for Ge", "note": "The lattice lengths are the unstrained crystal's, and the bare levels the strained film's.", "hse06_gap_eV": 0.28, "r2scan_rvv10_gap_without_spin_orbit_coupling_eV": 0.12, "spin_orbit_coupling_included": true, "bare_ionisation_energy_eV": 4.39, "bare_electron_affinity_eV": 4.11}, "fit": "4 cells of GeTe(100) on 2 of AgAlS₂(101), with [001] along [010], in 67.1 Å² and 128 atoms; the film is strained by −1.1% and −4.0% in the plane and +1.0% along its normal", "values": {"valence_offset_eV": 1.78, "conduction_offset_eV": -1.13, "work_of_separation_J_per_m2": 0.46, "shortest_distance_across_A": 2.5, "interface_dipole_eV": -0.46, "alignment": "straddling (type I), with the lower conduction edge in GeTe and the higher valence edge in GeTe"}, "standard_errors": {"work_of_separation_J_per_m2": 0.01, "valence_offset_eV": 0.08, "conduction_offset_eV": 0.08, "interface_dipole_eV": 0.22, "shortest_distance_across_A": 0.03}, "definitions": {"valence_offset_eV": "The film's valence edge less the substrate's.", "conduction_offset_eV": "The film's conduction edge less the substrate's.", "work_of_separation_J_per_m2": "The energy to part the interface into two relaxed slabs, with the film still strained.", "shortest_distance_across_A": "The shortest distance between an atom of the substrate and one of the film.", "interface_dipole_eV": "How far joining raises the film's levels against the substrate's, from where a common vacuum level puts them.", "standard_errors": "Rough allowances for tied endings, a field in a slab, charge in r²SCAN's bands or a semimetal's gap on the k-mesh. They aren't statistical, and leave out the method's own error."}, "search": ["the learned potential PET-MAD, with D3's dispersion, relaxed 64 placings of 2 pairs of endings, and has a work of separation of 0.44 J/m² for this one", "AgAlS₂ ends, before relaxing and in one cell of its face, in Ag, S at 0.6 Å, Ag at 1.2 Å, S at 2.1 Å", "GeTe ends, before relaxing and in one cell of its face, in GeTe, GeTe at 3.0 Å"], "other_endings": ["in the same DFT with AgAlS₂ ending in S, Al at 0.4 Å, S at 1.0 Å, Al at 1.7 Å, which ranks 0.01 J/m² behind: valence offset +1.71 eV, conduction offset −1.20 eV, dipole −0.87 eV and work of separation 0.45 J/m², with a bare ionisation energy of 6.98 eV for AgAlS₂ and Ge–S nearest across (its joined cell's furthest atom, of Ge, moved 1.01 Å; less sure, for a field in a slab, next to no gap in the joined cell and states deep in a bare slab's gap)", "another pair of endings ties with the first, in this ranking or in the potential's alone, so its values could have come first"], "bonding": "shortest distance across 2.50 Å (Ge–S, the film's atom first); contacts within 1.17 times their covalent radii and 0.7 Å of both atoms' shortest: Ge–S 1.5 per nm² at 2.50 Å, Te–Ag 4.5 per nm² at 2.80–2.92 Å, Ge–Ag 3.0 per nm² at 2.87–2.93 Å", "structure": {"cell_A": [[5.708, 0.0, 0.0], [0.0, 11.756, 0.0], [0.0, 0.0, 56.0]], "symbols": "S Al S Al S Ag S Ag S Al S Al S Ag S Ag S Al S Al S Ag S Ag S Al S Al S Ag S Ag S Al S Al S Ag S Ag S Al S Al S Ag S Ag S Al S Al S Ag S Ag S Al S Al S Ag S Ag Ge Te Ge Te Ge Te Ge Te Ge Te Ge Te Ge Te Ge Te Ge Te Ge Te Ge Te Ge Te Ge Te Ge Te Ge Te Ge Te Ge Te Ge Te Ge Te Ge Te Ge Te Ge Te Ge Te Ge Te Ge Te Ge Te Ge Te Ge Te Ge Te Ge Te Ge Te Ge Te", "substrate_atoms": 64, "positions_from_the_learned_potential_A": [[4.21, 0.35, 6.93], [3.22, 1.97, 7.95], [4.09, 3.97, 7.73], [2.83, 5.67, 8.48], [1.32, 1.6, 9.0], [5.57, 3.59, 9.74], [1.69, 5.25, 10.41], [2.86, 1.19, 10.99], [4.28, 3.14, 11.88], [2.85, 4.83, 12.28], [1.18, 0.77, 12.91], [0.0, 2.58, 13.53], [1.43, 4.28, 13.93], [2.85, 0.34, 14.78], [4.53, 2.15, 15.4], [2.85, 3.97, 16.03], [1.43, 0.03, 16.87], [0.0, 1.72, 17.27], [1.18, 3.54, 17.9], [0.0, 5.35, 18.52], [4.28, 1.17, 18.92], [2.85, 3.11, 19.77], [4.53, 4.92, 20.39], [5.63, 0.78, 21.04], [1.38, 2.75, 21.75], [5.66, 4.41, 22.26], [4.04, 0.37, 22.94], [2.7, 2.14, 23.47], [4.16, 3.86, 23.85], [5.44, 11.71, 25.05], [1.64, 1.62, 25.3], [5.57, 3.24, 25.85], [1.36, 6.23, 6.93], [0.36, 7.85, 7.95], [1.23, 9.85, 7.73], [5.68, 11.55, 8.48], [4.17, 7.48, 9.0], [2.72, 9.46, 9.74], [4.54, 11.13, 10.41], [0.01, 7.07, 10.99], [1.43, 9.01, 11.88], [0.0, 10.71, 12.28], [4.03, 6.64, 12.91], [2.85, 8.46, 13.53], [4.28, 10.15, 13.93], [0.0, 6.21, 14.78], [1.68, 8.03, 15.4], [5.71, 9.85, 16.03], [4.28, 5.91, 16.87], [2.85, 7.6, 17.27], [4.03, 9.42, 17.9], [2.85, 11.23, 18.52], [1.43, 7.05, 18.92], [0.0, 8.99, 19.77], [1.68, 10.8, 20.39], [2.82, 6.7, 21.06], [4.29, 8.64, 21.86], [2.85, 10.34, 22.27], [1.12, 6.24, 22.92], [0.03, 8.12, 23.54], [1.4, 9.86, 23.93], [3.11, 6.09, 24.38], [4.61, 7.7, 25.41], [3.24, 9.83, 25.69], [5.05, 10.56, 48.92], [2.28, 10.76, 49.07], [2.22, 10.65, 46.27], [5.13, 10.76, 46.1], [5.09, 10.66, 43.23], [2.27, 10.75, 43.06], [2.23, 10.66, 40.23], [5.13, 10.75, 40.06], [5.09, 10.66, 37.23], [2.27, 10.75, 37.06], [2.23, 10.66, 34.23], [5.13, 10.75, 34.05], [5.09, 10.61, 31.26], [2.27, 10.83, 31.05], [2.16, 10.67, 28.24], [5.05, 10.91, 27.75], [5.05, 4.68, 48.92], [2.28, 4.88, 49.07], [2.22, 4.77, 46.27], [5.13, 4.88, 46.1], [5.09, 4.78, 43.23], [2.27, 4.87, 43.06], [2.23, 4.78, 40.23], [5.13, 4.87, 40.06], [5.09, 4.78, 37.23], [2.27, 4.87, 37.06], [2.23, 4.78, 34.23], [5.13, 4.87, 34.05], [5.11, 4.81, 31.16], [2.3, 4.96, 31.1], [2.29, 4.76, 28.35], [5.17, 4.96, 28.03], [2.19, 1.74, 48.92], [5.14, 1.94, 49.07], [5.08, 1.83, 46.27], [2.28, 1.94, 46.1], [2.23, 1.84, 43.23], [5.13, 1.93, 43.06], [5.09, 1.84, 40.23], [2.27, 1.93, 40.06], [2.23, 1.84, 37.23], [5.13, 1.93, 37.06], [5.09, 1.84, 34.23], [2.27, 1.93, 34.05], [2.26, 1.88, 31.07], [5.17, 2.0, 31.1], [5.05, 1.84, 28.26], [2.33, 2.03, 28.35], [2.19, 7.62, 48.92], [5.14, 7.82, 49.07], [5.08, 7.71, 46.27], [2.28, 7.82, 46.1], [2.23, 7.72, 43.23], [5.13, 7.81, 43.06], [5.09, 7.72, 40.23], [2.27, 7.81, 40.06], [2.23, 7.72, 37.23], [5.13, 7.81, 37.06], [5.09, 7.72, 34.23], [2.27, 7.81, 34.05], [2.21, 7.78, 31.03], [5.12, 7.87, 31.1], [5.1, 7.7, 27.89], [2.19, 7.93, 28.1]], "relaxed_positions_A": [[4.21, 0.35, 6.93], [3.22, 1.97, 7.95], [4.09, 3.97, 7.73], [2.83, 5.67, 8.48], [1.32, 1.6, 9.0], [5.57, 3.59, 9.74], [1.69, 5.25, 10.41], [2.86, 1.19, 10.99], [4.28, 3.14, 11.88], [2.85, 4.83, 12.28], [1.18, 0.77, 12.91], [0.0, 2.58, 13.53], [1.43, 4.28, 13.93], [2.85, 0.34, 14.78], [4.53, 2.15, 15.4], [2.85, 3.97, 16.03], [1.43, 0.03, 16.87], [0.0, 1.72, 17.27], [1.18, 3.54, 17.9], [0.0, 5.35, 18.52], [4.28, 1.17, 18.92], [2.85, 3.11, 19.77], [4.53, 4.92, 20.39], [5.62, 0.78, 21.04], [1.38, 2.74, 21.76], [5.66, 4.4, 22.26], [4.04, 0.35, 22.95], [2.71, 2.13, 23.47], [4.18, 3.84, 23.87], [5.47, 11.75, 25.05], [1.68, 1.62, 25.32], [5.65, 3.28, 25.85], [1.36, 6.23, 6.93], [0.36, 7.85, 7.95], [1.23, 9.85, 7.73], [5.68, 11.55, 8.48], [4.17, 7.48, 9.0], [2.72, 9.46, 9.74], [4.54, 11.13, 10.41], [0.01, 7.07, 10.99], [1.43, 9.01, 11.88], [0.0, 10.71, 12.28], [4.03, 6.64, 12.91], [2.85, 8.46, 13.53], [4.28, 10.15, 13.93], [0.0, 6.21, 14.78], [1.68, 8.03, 15.4], [5.71, 9.85, 16.03], [4.28, 5.91, 16.87], [2.85, 7.6, 17.27], [4.03, 9.42, 17.9], [2.85, 11.23, 18.52], [1.43, 7.05, 18.92], [0.0, 8.99, 19.77], [1.68, 10.8, 20.39], [2.79, 6.69, 21.07], [4.29, 8.62, 21.86], [2.85, 10.32, 22.26], [1.11, 6.22, 22.94], [0.01, 8.1, 23.56], [1.4, 9.84, 23.92], [3.09, 6.05, 24.4], [4.53, 7.73, 25.41], [3.26, 10.0, 25.63], [5.04, 10.59, 48.93], [2.28, 10.79, 49.08], [2.22, 10.69, 46.27], [5.12, 10.8, 46.11], [5.08, 10.69, 43.24], [2.27, 10.78, 43.07], [2.23, 10.69, 40.24], [5.12, 10.78, 40.07], [5.08, 10.69, 37.24], [2.27, 10.78, 37.06], [2.23, 10.69, 34.24], [5.12, 10.78, 34.06], [5.09, 10.63, 31.27], [2.27, 10.82, 31.1], [2.18, 10.65, 28.28], [5.08, 10.88, 27.74], [5.04, 4.72, 48.93], [2.28, 4.92, 49.08], [2.22, 4.81, 46.27], [5.12, 4.92, 46.11], [5.08, 4.82, 43.24], [2.27, 4.91, 43.07], [2.23, 4.82, 40.24], [5.12, 4.91, 40.07], [5.08, 4.82, 37.24], [2.27, 4.91, 37.06], [2.23, 4.82, 34.24], [5.12, 4.91, 34.06], [5.12, 4.81, 31.17], [2.29, 4.95, 31.13], [2.28, 4.74, 28.36], [5.15, 4.97, 28.02], [2.19, 1.78, 48.93], [5.13, 1.98, 49.08], [5.07, 1.87, 46.27], [2.27, 1.98, 46.11], [2.23, 1.88, 43.24], [5.12, 1.97, 43.07], [5.08, 1.88, 40.24], [2.27, 1.97, 40.07], [2.23, 1.88, 37.24], [5.12, 1.97, 37.06], [5.08, 1.88, 34.24], [2.27, 1.97, 34.06], [2.28, 1.87, 31.11], [5.17, 1.99, 31.15], [5.1, 1.84, 28.27], [2.33, 2.02, 28.4], [2.19, 7.65, 48.93], [5.13, 7.86, 49.08], [5.07, 7.75, 46.27], [2.27, 7.86, 46.11], [2.23, 7.75, 43.24], [5.12, 7.84, 43.07], [5.08, 7.75, 40.24], [2.27, 7.84, 40.07], [2.23, 7.75, 37.24], [5.12, 7.84, 37.06], [5.08, 7.75, 34.24], [2.27, 7.84, 34.06], [2.21, 7.76, 31.0], [5.1, 7.88, 31.12], [5.04, 7.73, 27.86], [2.19, 7.91, 28.13]], "largest_force_eV_per_A": 0.017}, "notes_on_the_results": {"warnings": ["The slab of GeTe carries a field, by which its levels are put 0.48 eV higher at the interface than in its middle. The values are less sure for that.", "Alone, the slab of GeTe has states deep in its gap, as a face that isn't fully reconstructed does. Its bare levels, the dipole and the work may therefore be far from a real surface's, and so may the line-up where the crystals hardly bond.", "The joined cell has next to no gap in r²SCAN, so the offsets depend on how the states there are filled."]}, "run_times": ["structure search with the learned potential PET-MAD and D3 (128 atoms): 316 s on 16 vCPUs (AMD EPYC).", "r²SCAN+rVV10 potentials and edges of a bulk crystal in our DFT code, 2 runs (2 to 8 atoms): 3 to 5 s each on 16 vCPUs (AMD EPYC).", "HSE06 band edges of a bulk crystal in our DFT code, 2 runs (2 to 8 atoms): 5 to 9 s each on 16 vCPUs (AMD EPYC).", "r²SCAN+rVV10 relaxation of a slab in our DFT code, 5 runs (64 to 128 atoms): 51 to 472 s each on 16 vCPUs (AMD EPYC, Intel Xeon).", "r²SCAN+rVV10 single point of a slab in our DFT code, 5 runs (64 to 128 atoms): 21 to 366 s each on 16 vCPUs (AMD EPYC, Intel Xeon)."]}